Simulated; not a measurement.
{"material": "P-4m2 Si₃Ge(210) [diamond structure (310)] on I-42d CdGeAs₂(110)", "family": "junctions of semiconductors and insulators", "design": {"substrate": "CdGeAs2", "film": "Si3Ge", "fit": 1}, "method": "One abrupt interface between two stoichiometric slabs in vacuum, at 0 K, with the film strained to the substrate. Indices are on the axes of each space group's standard setting. Each crystal was relaxed beforehand in r²SCAN+rVV10 in VASP. The learned potential PET-MAD ranked its faces and endings, and with D3 chose the arrangement, and but for magnetic metals and some other magnets set the film's thinning and inner displacements and each slab's far face, which DFT holds as they are. r²SCAN+rVV10 in our DFT code (PAW, 480 eV, dipole correction) relaxed up to 6 Å on each side of the interface, and the same atoms of each slab alone, for up to three pairs of endings. The values are those of the pair with the highest work of separation less the cost of its two cuts, which is the potential's less what the bare slabs gain in DFT. Band edges are those of the unstrained bulk crystals in HSE06, plus any spin–orbit shift from r²SCAN in VASP, lined up by the atoms' potentials in each slab's middle, and followed to the interface along any field there.", "check_against_measurements": {"summary": "The valence offsets were compared with published measurements on 103 pairs, whatever face was measured, and the conduction offsets on 40, many of them derived from measured gaps. They were 0.91 and 0.93 eV off (root mean square). Half of the valence offsets were within 0.38 eV, but 19 missed by over 1 eV, and the worst by 3.9 eV. Sorted afterwards, those with a face that is said to be made neutral by a partly filled plane, or with a warning of a field, did no better than predicting no change, and those with a gap of over 6 eV were about 1.2 eV off. The work and the dipole are unchecked. About a fifth of the library was added after this comparison: most of its magnets, ordered alloys and semimetals, every crystal of over 24 atoms, and those with Pr, Nd or a noble gas.", "properties": {"valence offset": {"bar": "missed, with a mean error in a change of 0.92 eV, against a bar of 0.35 and 1.76 for predicting no change", "least_change_taken_as_resolved": "0.95 eV"}, "conduction offset": {"bar": "missed, with a mean error in a change of 0.70 eV, against a bar of 0.35 and 1.42 for predicting no change", "least_change_taken_as_resolved": "0.95 eV"}}}, "known_limit": "Our DFT code often warns that a k-mesh, which is shifted off Γ, lacks the crystal's symmetry. For 107 bulk crystals with that warning, the HSE06 gaps were within 0.1 eV of VASP's. Its effect on the slabs is untested.", "warnings": ["Under this face, Si₃Ge's ordered cell has planes with unlike shares of Si and Ge, where a random alloy's are alike. So its bare levels and the values belong to this ordering and ending, and needn't be the alloy's.", "Si₃Ge is a small ordered cell, which stands for a crystal whose mixed atoms are usually disordered. Its gap and band edges may differ from a random one's by a few tenths of an eV.", "Nothing tests how far the two crystals would react in time, or whether this interface could be grown. Other faces, endings or oxygen contents can give very different values."], "caution": "Some of these results are doubtful; see the notes after them.", "substrate": {"formula": "CdGeAs2", "space_group": "I-42d", "lattice_lengths_A": [5.96, 5.96, 11.266], "face": "(110)", "cells_in_the_ending": 1, "outer_planes_before_relaxing": "CdGeAs₂, CdGeAs₂ at 2.2 Å", "on_the_relaxed_bare_face": "each element's outermost atom lies at a depth of 0.0 Å for As, 0.9 Å for Cd and 1.0 Å for Ge", "hse06_gap_eV": 0.45, "r2scan_rvv10_gap_without_spin_orbit_coupling_eV": 0.15, "spin_orbit_coupling_included": true, "bare_ionisation_energy_eV": 5.09, "bare_electron_affinity_eV": 4.63}, "film": {"formula": "Si3Ge", "space_group": "P-4m2", "lattice_lengths_A": [3.868, 3.868, 5.496], "face": "(210)", "cells_in_the_ending": 1, "outer_planes_before_relaxing": "Si, SiGe at 0.9 Å, Si₂ at 1.7 Å, SiGe at 2.6 Å (the cut goes through a plane of Si₂, and leaves it partly filled, with Si)", "on_the_relaxed_bare_face": "each element's outermost atom lies at a depth of 0.0 Å for Si and 0.2 Å for Ge", "note": "The lattice lengths are the unstrained crystal's, and the bare levels the strained film's.", "hse06_gap_eV": 0.82, "r2scan_rvv10_gap_without_spin_orbit_coupling_eV": 0.47, "spin_orbit_coupling_included": true, "bare_ionisation_energy_eV": 5.07, "bare_electron_affinity_eV": 4.24}, "fit": "2 cells of Si₃Ge(210) on 2 of CdGeAs₂(110), with [1-20] along [1-10], in 95.0 Å² and 204 atoms; the film is strained by +2.5% and −2.5% in the plane and +0.0% along its normal", "values": {"valence_offset_eV": 0.26, "conduction_offset_eV": 0.63, "work_of_separation_J_per_m2": 1.77, "shortest_distance_across_A": 2.34, "interface_dipole_eV": 0.24, "alignment": "staggered (type II), with the lower conduction edge in CdGeAs₂ and the higher valence edge in Si₃Ge"}, "standard_errors": {"valence_offset_eV": 0.2, "conduction_offset_eV": 0.2, "interface_dipole_eV": 0.2}, "definitions": {"valence_offset_eV": "The film's valence edge less the substrate's.", "conduction_offset_eV": "The film's conduction edge less the substrate's.", "work_of_separation_J_per_m2": "The energy to part the interface into two relaxed slabs, with the film still strained.", "shortest_distance_across_A": "The shortest distance between an atom of the substrate and one of the film.", "interface_dipole_eV": "How far joining raises the film's levels against the substrate's, from where a common vacuum level puts them.", "standard_errors": "Rough allowances for tied endings, a field in a slab, charge in r²SCAN's bands or a semimetal's gap on the k-mesh. They aren't statistical, and leave out the method's own error."}, "search": ["the learned potential PET-MAD, with D3's dispersion, relaxed 32 placings, and has a work of separation of 1.78 J/m² for this one", "CdGeAs₂ ends, before relaxing and in one cell of its face, in CdGeAs₂, CdGeAs₂ at 2.2 Å", "Si₃Ge ends, before relaxing and in one cell of its face, in Si, SiGe at 0.9 Å, Si₂ at 1.7 Å, SiGe at 2.6 Å (the cut goes through a plane of Si₂, and leaves it partly filled, with Si)", "Si₃Ge's indices are on its ordered cell's axes, and its (210) is the (310) face of its parent diamond structure", "the far face of Si₃Ge, away from the interface, is capped with hydrogen, which the count of atoms includes"], "other_endings": [], "bonding": "shortest distance across 2.34 Å (Si–As, the film's atom first); contacts within 1.17 times their covalent radii and 0.7 Å of both atoms' shortest: Si–As 4.2 per nm² at 2.34–2.40 Å, Ge–As 2.1 per nm² at 2.40–2.47 Å, Si–Ge 3.2 per nm² at 2.42–2.50 Å, Si–Cd 3.2 per nm² at 2.53–2.58 Å", "structure": {"cell_A": [[5.049, 6.749, 0.0], [-9.02, 6.749, 0.0], [0.0, 0.0, 60.48]], "symbols": "As Cd Ge As As Cd Ge As As Cd Ge As As Cd Ge As As Cd Ge As As Cd Ge As As Cd Ge As As Cd Ge As As Cd Ge As As Cd Ge As As Cd Ge As As Cd Ge As As Cd Ge As As Cd Ge As As Cd Ge As As Cd Ge As As Cd Ge As As Cd Ge As As Cd Ge As As Cd Ge As As Cd Ge As As Cd Ge As Si Ge Si Si Si Ge Si Si Si Ge Si Si Si Ge Si Si Si Ge Si Si Si Ge Si Si Si Ge Si Si Si Ge Si Si Si Ge Si Si Si Ge Si Si Si Ge Si Si Si Ge Si Si Si Ge Si Si H H H H H H Si Ge Si Si Si Ge Si Si Si Ge Si Si Si Ge Si Si Si Ge Si Si Si Ge Si Si Si Ge Si Si Si Ge Si Si Si Ge Si Si Si Ge Si Si Si Ge Si Si Si Ge Si Si Si Ge Si Si H H H H H H", "substrate_atoms": 88, "positions_from_the_learned_potential_A": [[2.6, 6.12, 7.19], [2.2, 3.68, 8.07], [-2.47, 6.91, 8.12], [-0.2, 2.53, 7.61], [-0.9, 5.86, 9.62], [-5.42, 6.72, 9.64], [-3.01, 10.17, 9.73], [-5.31, 9.35, 9.91], [0.17, 2.64, 11.74], [-1.98, 6.76, 11.87], [2.5, 3.36, 11.87], [2.59, 5.81, 11.96], [-5.44, 9.18, 13.85], [-2.98, 10.12, 13.97], [-5.5, 6.75, 13.97], [-0.79, 6.0, 14.09], [2.73, 6.0, 15.95], [2.52, 3.37, 16.07], [-1.99, 6.75, 16.07], [0.06, 2.43, 16.19], [-0.93, 5.81, 18.06], [-5.5, 6.75, 18.18], [-2.98, 10.12, 18.18], [-5.3, 9.38, 18.3], [0.21, 2.63, 20.17], [-1.99, 6.75, 20.29], [2.52, 3.37, 20.29], [2.59, 5.81, 20.41], [-5.44, 9.18, 22.27], [-2.98, 10.12, 22.39], [-5.5, 6.75, 22.39], [-0.79, 6.0, 22.52], [2.74, 6.01, 24.38], [2.33, 3.43, 24.31], [-2.0, 6.75, 24.46], [-0.05, 2.42, 24.67], [-0.74, 5.82, 26.3], [-5.59, 6.63, 26.57], [-3.16, 10.14, 26.54], [-5.43, 9.29, 26.4], [0.32, 2.4, 28.55], [-8.39, 6.55, 29.25], [-6.46, 10.09, 28.42], [2.02, 5.76, 28.88], [-4.44, 6.12, 7.19], [-4.83, 3.68, 8.07], [4.57, 6.91, 8.12], [-2.18, 9.28, 7.61], [-2.89, 12.61, 9.62], [1.62, 6.72, 9.64], [-1.03, 3.42, 9.73], [-3.33, 2.6, 9.91], [-1.82, 9.39, 11.74], [0.01, 0.01, 11.87], [0.51, 10.11, 11.87], [-4.45, 5.81, 11.96], [1.59, 9.18, 13.85], [-0.99, 3.37, 13.97], [1.53, 6.75, 13.97], [-7.82, 6.0, 14.09], [-4.3, 6.0, 15.95], [0.54, 10.12, 16.07], [5.05, 6.75, 16.07], [-1.92, 9.18, 16.19], [-2.92, 12.56, 18.06], [1.53, 6.75, 18.18], [-0.99, 3.37, 18.18], [-3.31, 2.63, 18.3], [-1.78, 9.38, 20.17], [5.05, 6.75, 20.29], [0.54, 10.12, 20.29], [-4.45, 5.81, 20.41], [1.59, 9.18, 22.27], [-0.99, 3.37, 22.39], [1.53, 6.75, 22.39], [-7.82, 6.0, 22.52], [-4.3, 5.96, 24.38], [0.59, 10.08, 24.59], [-3.96, 13.49, 24.53], [-1.88, 9.19, 24.68], [-3.05, 12.56, 26.65], [1.71, 6.96, 26.55], [-1.03, 3.39, 26.68], [-3.35, 2.75, 27.07], [-2.68, 9.21, 28.8], [-2.09, 6.61, 28.33], [-3.97, 3.4, 29.45], [-4.43, 5.68, 28.78], [0.44, 8.6, 52.22], [-3.55, 8.21, 51.36], [-5.07, 3.97, 51.33], [-3.01, 4.52, 50.4], [0.67, 7.03, 50.48], [-1.68, 10.89, 49.62], [-3.02, 6.7, 49.59], [-0.91, 7.21, 48.74], [-2.34, 2.99, 48.74], [-4.68, 6.89, 47.88], [-1.0, 9.4, 47.88], [-3.93, 3.17, 47.02], [-0.3, 5.73, 47.01], [-2.64, 9.6, 46.15], [-4.03, 5.35, 46.15], [-1.91, 5.88, 45.29], [1.71, 8.45, 45.29], [-5.67, 5.55, 44.42], [-2.01, 8.05, 44.42], [0.11, 8.58, 43.56], [-1.32, 4.4, 43.56], [-3.65, 8.25, 42.69], [-5.04, 4.0, 42.69], [-2.92, 4.53, 41.84], [0.7, 7.1, 41.83], [-1.63, 10.95, 40.96], [-3.02, 6.7, 40.96], [-0.9, 7.23, 40.11], [-2.33, 3.05, 40.1], [-4.66, 6.9, 39.23], [-1.0, 9.4, 39.24], [-3.93, 3.18, 38.38], [-0.31, 5.75, 38.37], [-2.64, 9.6, 37.5], [-4.03, 5.35, 37.51], [-1.91, 5.88, 36.65], [1.71, 8.45, 36.64], [-5.67, 5.55, 35.77], [-2.01, 8.05, 35.78], [0.11, 8.63, 34.94], [-1.32, 4.4, 34.89], [-3.64, 8.24, 34.05], [-5.03, 4.04, 34.01], [-2.91, 4.55, 33.13], [0.73, 7.14, 33.24], [-1.62, 11.01, 32.25], [-2.95, 6.75, 32.29], [-0.78, 7.32, 31.49], [-2.38, 3.09, 31.34], [-4.76, 7.01, 30.74], [-0.99, 9.46, 30.49], [-0.18, 5.8, 29.82], [1.79, 8.72, 52.85], [-0.48, 8.15, 53.29], [-4.72, 7.69, 52.18], [-2.38, 8.28, 52.33], [-5.37, 4.94, 52.42], [-2.06, 4.45, 51.53], [-4.07, 11.97, 52.22], [0.96, 4.83, 51.36], [-0.56, 0.6, 51.33], [-7.52, 7.89, 50.4], [-3.84, 10.4, 50.48], [2.83, 7.52, 49.62], [1.49, 3.33, 49.59], [-5.42, 10.58, 48.74], [-6.85, 6.37, 48.74], [-0.17, 3.52, 47.88], [3.51, 6.02, 47.88], [-8.44, 6.55, 47.02], [-4.82, 9.11, 47.01], [1.87, 6.23, 46.15], [0.48, 1.98, 46.15], [-6.42, 9.25, 45.29], [-2.8, 11.83, 45.29], [-1.16, 2.18, 44.42], [2.5, 4.68, 44.42], [-4.4, 11.95, 43.56], [-5.83, 7.78, 43.56], [0.86, 4.88, 42.69], [-0.53, 0.63, 42.69], [-7.43, 7.9, 41.84], [-3.81, 10.48, 41.83], [2.88, 7.58, 40.96], [1.49, 3.33, 40.96], [-5.41, 10.6, 40.11], [-6.84, 6.43, 40.1], [-0.15, 3.53, 39.23], [3.51, 6.03, 39.24], [-8.44, 6.56, 38.38], [-4.82, 9.13, 38.37], [1.87, 6.23, 37.5], [0.48, 1.98, 37.51], [-6.42, 9.25, 36.65], [-2.8, 11.83, 36.64], [-1.16, 2.18, 35.77], [2.5, 4.68, 35.78], [-4.4, 12.0, 34.94], [-5.82, 7.77, 34.91], [0.86, 4.88, 34.03], [-0.56, 0.67, 34.01], [-7.44, 7.89, 33.19], [-3.73, 10.5, 33.28], [2.84, 7.62, 32.24], [1.52, 3.31, 32.33], [-5.34, 10.71, 31.64], [-6.92, 6.47, 31.4], [-0.19, 3.61, 30.64], [3.58, 6.04, 30.61], [-4.79, 9.25, 29.94], [-2.72, 12.1, 52.85], [-5.0, 11.53, 53.29], [-0.21, 4.31, 52.18], [2.13, 4.91, 52.33], [-0.86, 1.57, 52.42], [-6.57, 7.82, 51.53]], "relaxed_positions_A": [[2.6, 6.12, 7.19], [2.2, 3.68, 8.07], [-2.47, 6.91, 8.12], [-0.2, 2.53, 7.61], [-0.9, 5.86, 9.62], [-5.42, 6.72, 9.64], [-3.01, 10.17, 9.73], [-5.31, 9.35, 9.91], [0.17, 2.64, 11.74], [-1.98, 6.76, 11.87], [2.5, 3.36, 11.87], [2.59, 5.81, 11.96], [-5.44, 9.18, 13.85], [-2.98, 10.12, 13.97], [-5.5, 6.75, 13.97], [-0.79, 6.0, 14.09], [2.73, 6.0, 15.95], [2.52, 3.37, 16.07], [-1.99, 6.75, 16.07], [0.06, 2.43, 16.19], [-0.93, 5.81, 18.06], [-5.5, 6.75, 18.18], [-2.98, 10.12, 18.18], [-5.3, 9.38, 18.3], [0.21, 2.63, 20.17], [-1.99, 6.75, 20.29], [2.52, 3.37, 20.29], [2.59, 5.81, 20.41], [-5.44, 9.18, 22.27], [-2.98, 10.12, 22.39], [-5.5, 6.75, 22.39], [-0.79, 6.0, 22.52], [2.73, 6.01, 24.38], [2.29, 3.43, 24.32], [-1.99, 6.73, 24.47], [-0.09, 2.4, 24.68], [-0.76, 5.81, 26.31], [-5.61, 6.65, 26.57], [-3.14, 10.12, 26.55], [-5.42, 9.31, 26.39], [0.33, 2.35, 28.59], [-8.37, 6.51, 29.31], [-6.47, 10.08, 28.42], [1.99, 5.73, 28.9], [-4.44, 6.12, 7.19], [-4.83, 3.68, 8.07], [4.57, 6.91, 8.12], [-2.18, 9.28, 7.61], [-2.89, 12.61, 9.62], [1.62, 6.72, 9.64], [-1.03, 3.42, 9.73], [-3.33, 2.6, 9.91], [-1.82, 9.39, 11.74], [0.01, 0.01, 11.87], [0.51, 10.11, 11.87], [-4.45, 5.81, 11.96], [1.59, 9.18, 13.85], [-0.99, 3.37, 13.97], [1.53, 6.75, 13.97], [-7.82, 6.0, 14.09], [-4.3, 6.0, 15.95], [0.54, 10.12, 16.07], [5.05, 6.75, 16.07], [-1.92, 9.18, 16.19], [-2.92, 12.56, 18.06], [1.53, 6.75, 18.18], [-0.99, 3.37, 18.18], [-3.31, 2.63, 18.3], [-1.78, 9.38, 20.17], [5.05, 6.75, 20.29], [0.54, 10.12, 20.29], [-4.45, 5.81, 20.41], [1.59, 9.18, 22.27], [-0.99, 3.37, 22.39], [1.53, 6.75, 22.39], [-7.82, 6.0, 22.52], [-4.3, 5.96, 24.38], [0.59, 10.08, 24.63], [-3.97, 13.47, 24.54], [-1.89, 9.18, 24.67], [-3.06, 12.55, 26.64], [1.7, 6.94, 26.58], [-1.02, 3.36, 26.73], [-3.36, 2.74, 27.1], [-2.66, 9.2, 28.81], [-2.12, 6.58, 28.35], [-3.96, 3.42, 29.48], [-4.47, 5.67, 28.78], [0.45, 8.61, 52.23], [-3.54, 8.22, 51.38], [-5.07, 3.98, 51.34], [-3.01, 4.53, 50.41], [0.67, 7.03, 50.5], [-1.67, 10.9, 49.64], [-3.02, 6.71, 49.61], [-0.9, 7.22, 48.76], [-2.33, 3.0, 48.76], [-4.67, 6.9, 47.9], [-0.99, 9.41, 47.9], [-3.92, 3.18, 47.04], [-0.3, 5.74, 47.03], [-2.64, 9.61, 46.16], [-4.02, 5.36, 46.17], [-1.9, 5.89, 45.31], [1.72, 8.46, 45.3], [-5.67, 5.56, 44.43], [-2.0, 8.06, 44.44], [0.12, 8.59, 43.58], [-1.31, 4.41, 43.57], [-3.65, 8.26, 42.7], [-5.03, 4.01, 42.71], [-2.91, 4.54, 41.85], [0.71, 7.11, 41.84], [-1.63, 10.96, 40.97], [-3.01, 6.71, 40.98], [-0.89, 7.24, 40.12], [-2.32, 3.06, 40.12], [-4.66, 6.91, 39.24], [-0.99, 9.41, 39.25], [-3.92, 3.19, 38.39], [-0.3, 5.76, 38.39], [-2.64, 9.61, 37.52], [-4.02, 5.36, 37.52], [-1.9, 5.89, 36.66], [1.72, 8.46, 36.66], [-5.67, 5.56, 35.79], [-2.0, 8.06, 35.79], [0.12, 8.63, 34.95], [-1.31, 4.4, 34.9], [-3.62, 8.25, 34.06], [-5.03, 4.05, 34.03], [-2.91, 4.57, 33.15], [0.76, 7.14, 33.27], [-1.6, 11.02, 32.27], [-2.92, 6.77, 32.29], [-0.75, 7.31, 31.51], [-2.37, 3.09, 31.37], [-4.72, 7.02, 30.75], [-0.98, 9.46, 30.51], [-0.22, 5.78, 29.83], [1.8, 8.73, 52.86], [-0.48, 8.16, 53.3], [-4.71, 7.7, 52.2], [-2.37, 8.29, 52.34], [-5.36, 4.95, 52.44], [-2.05, 4.46, 51.55], [-4.06, 11.98, 52.23], [0.97, 4.84, 51.38], [-0.56, 0.61, 51.34], [-7.52, 7.9, 50.41], [-3.84, 10.41, 50.5], [2.84, 7.53, 49.64], [1.49, 3.34, 49.61], [-5.41, 10.59, 48.76], [-6.84, 6.38, 48.76], [-0.16, 3.52, 47.9], [3.52, 6.03, 47.9], [-8.43, 6.56, 47.04], [-4.81, 9.12, 47.03], [1.87, 6.24, 46.16], [0.49, 1.99, 46.17], [-6.41, 9.26, 45.31], [-2.79, 11.84, 45.3], [-1.16, 2.19, 44.43], [2.51, 4.69, 44.44], [-4.39, 11.96, 43.58], [-5.82, 7.79, 43.57], [0.86, 4.89, 42.7], [-0.52, 0.64, 42.71], [-7.42, 7.91, 41.85], [-3.8, 10.49, 41.84], [2.88, 7.59, 40.97], [1.5, 3.34, 40.98], [-5.4, 10.61, 40.12], [-6.83, 6.44, 40.12], [-0.15, 3.54, 39.24], [3.52, 6.04, 39.25], [-8.43, 6.56, 38.39], [-4.81, 9.14, 38.39], [1.87, 6.24, 37.52], [0.49, 1.99, 37.52], [-6.41, 9.26, 36.66], [-2.79, 11.84, 36.66], [-1.16, 2.19, 35.79], [2.51, 4.69, 35.79], [-4.39, 12.0, 34.95], [-5.81, 7.77, 34.92], [0.87, 4.88, 34.04], [-0.55, 0.68, 34.03], [-7.43, 7.89, 33.21], [-3.71, 10.5, 33.28], [2.85, 7.62, 32.27], [1.53, 3.31, 32.34], [-5.34, 10.73, 31.64], [-6.88, 6.48, 31.42], [-0.18, 3.6, 30.65], [3.57, 6.07, 30.6], [-4.77, 9.26, 29.94], [-2.71, 12.1, 52.86], [-4.99, 11.54, 53.3], [-0.2, 4.32, 52.2], [2.14, 4.92, 52.34], [-0.85, 1.58, 52.44], [-6.57, 7.83, 51.55]], "largest_force_eV_per_A": 0.014}, "notes_on_the_results": {"warnings": ["Si₃Ge's bare levels, and so the dipole, are those of its partly filled plane, and may be far from a real surface's. So may the line-up, where the crystals hardly bond.", "In r²SCAN's narrower gaps the two crystals' bands overlap, so charge that passes between them may make the offsets too small.", "Alone, the slab of Si₃Ge has rearranged, moving an atom of Si by 1.2 Å. Its bare levels are that slab's, and the work is measured against it."]}, "run_times": ["structure search with the learned potential PET-MAD and D3 (204 atoms): 528 s on 16 vCPUs (AMD EPYC).", "r²SCAN+rVV10 potentials and edges of a bulk crystal in our DFT code, 2 runs (4 to 8 atoms): 4 to 8 s each on 16 vCPUs (AMD EPYC).", "HSE06 band edges of a bulk crystal in our DFT code, 2 runs (4 to 8 atoms): 7 to 21 s each on 16 vCPUs (AMD EPYC).", "r²SCAN+rVV10 relaxation of a slab in our DFT code, 3 runs (88 to 204 atoms): 158 to 704 s each on 16 vCPUs (AMD EPYC).", "r²SCAN+rVV10 single point of a slab in our DFT code, 3 runs (88 to 204 atoms): 93 to 379 s each on 16 vCPUs (AMD EPYC, Intel Xeon)."]}